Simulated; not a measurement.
{"series": "Sb clusters on Ag(111)", "what_changes": "the number of atoms", "about": "These values are gathered from the members' own records, and the series may have further members that aren't given here. A pair of members is compared in the methods that have both. The methods disagree on it if two put it in opposite orders, each by more than any stated margin, and it's otherwise too close to tell if one is within that margin. Signs are counted likewise. A percentage is null where the mean size is within the margin. Agreement between methods doesn't show that they're right.", "quantities": [{"quantity": "binding of the last atom, against a lone adatom, in eV", "methods_and_checks": ["Slab DFT in our DFT code, on the lowest flat and heaped clusters that a search with learned potentials and DFT found. Each semilocal method relaxed those, and any hybrid's or VASP's values are single points. A positive binding is a gain. One that breaks or much stretches a bond of the slab counts as reacted, and is used only where no other was found, or where most clusters react. A cluster is heaped if an atom sits on top of others, or stands over 1.2 Å above one and clearly further from the slab, so an upright one counts. Any other is called flat, and can be tilted, puckered or even three-dimensional. Either may be a saddle. This method missed our own marks against measurements. In r²SCAN+rVV10, dimers' binding on metals had a median error of 47% (0.09 eV; always guessing the measured median gives 34%), too strong in 6 of 14, with the right sign in 10 of 11 changes over 0.1 eV. Lone atoms' binding, nearly all on metals, had a median error of 26% (0.53 eV; always guessing the measured median gives 15%), too strong in 21 of 26, with the right sign in 48 of 62 changes over 0.1 eV. Whether the flat cluster of six is the lower gave the observed wetting in 50 of 59 pairs, and wrongly said 'wets' in 9 and 'does not wet' in 0, while guessing that metals alone are wetted gets 50. No nitride, silica or passivated face was among these. The search can miss a form's lowest cluster, and the slab, its mesh or a sheet's cell can be too small. A search of twice the effort from another seed, on 25 random pairs whose surface mostly stays intact, ended over 0.1 eV lower for 8 of 129 structures and as much higher for 1 (by at most 1.2 eV, or 11% of that one's binding against free atoms). It found 6 forms that the first hadn't, and missed 3. With a denser mesh (and a metal one layer thicker) or a wider sheet, the binding per atom of 12 clusters of four against free atoms moved by at most 0.09 eV (2%). Heaped less flat moved by at most 0.11 eV (10% of its mean size), but for one case whose new search missed the lowest heap, by 2.0 eV."], "members": [{"member": "2 atoms", "r²SCAN+rVV10": 0.47, "RPBE": 0.47, "PBEsol": 0.48}, {"member": "3 atoms", "r²SCAN+rVV10": 0.79, "RPBE": 0.81, "PBEsol": 0.85}, {"member": "4 atoms", "r²SCAN+rVV10": 0.5, "RPBE": 0.41, "PBEsol": 0.47}, {"member": "5 atoms", "r²SCAN+rVV10": 0.42, "RPBE": 0.36, "PBEsol": 0.39}, {"member": "6 atoms", "note": "Its own record lists doubts.", "r²SCAN+rVV10": 0.34, "RPBE": 0.26, "PBEsol": 0.41}], "agreement": {"margin": 0.05, "all methods": {"on_each_member's_sign": {"agree": 5, "disagree": 0}, "on_each_pair's_order": {"agree": 6, "disagree": 0, "too_close_to_tell": 4}}, "RPBE against r²SCAN+rVV10": {"on_each_member's_sign": {"agree": 5, "disagree": 0}, "on_each_pair's_order": {"agree": 7, "disagree": 0, "too_close_to_tell": 3}, "mean_difference": -0.042, "mean_absolute_difference_as_percent_of_the_mean_size": 9.9, "mean_absolute_difference_in_changes_between_members_as_percent_of_their_mean_size": 30.6}, "PBEsol against r²SCAN+rVV10": {"on_each_member's_sign": {"agree": 5, "disagree": 0}, "on_each_pair's_order": {"agree": 7, "disagree": 0, "too_close_to_tell": 3}, "mean_difference": 0.016, "mean_absolute_difference_as_percent_of_the_mean_size": 7.9, "mean_absolute_difference_in_changes_between_members_as_percent_of_their_mean_size": 29.6}}}, {"quantity": "heaped less flat, for the whole cluster (positive if flat is lower), in eV", "methods_and_checks": ["Slab DFT in our DFT code, on the lowest flat and heaped clusters that a search with learned potentials and DFT found. Each semilocal method relaxed those, and any hybrid's or VASP's values are single points. A positive binding is a gain. One that breaks or much stretches a bond of the slab counts as reacted, and is used only where no other was found, or where most clusters react. A cluster is heaped if an atom sits on top of others, or stands over 1.2 Å above one and clearly further from the slab, so an upright one counts. Any other is called flat, and can be tilted, puckered or even three-dimensional. Either may be a saddle. This method missed our own marks against measurements. In r²SCAN+rVV10, dimers' binding on metals had a median error of 47% (0.09 eV; always guessing the measured median gives 34%), too strong in 6 of 14, with the right sign in 10 of 11 changes over 0.1 eV. Lone atoms' binding, nearly all on metals, had a median error of 26% (0.53 eV; always guessing the measured median gives 15%), too strong in 21 of 26, with the right sign in 48 of 62 changes over 0.1 eV. Whether the flat cluster of six is the lower gave the observed wetting in 50 of 59 pairs, and wrongly said 'wets' in 9 and 'does not wet' in 0, while guessing that metals alone are wetted gets 50. No nitride, silica or passivated face was among these. The search can miss a form's lowest cluster, and the slab, its mesh or a sheet's cell can be too small. A search of twice the effort from another seed, on 25 random pairs whose surface mostly stays intact, ended over 0.1 eV lower for 8 of 129 structures and as much higher for 1 (by at most 1.2 eV, or 11% of that one's binding against free atoms). It found 6 forms that the first hadn't, and missed 3. With a denser mesh (and a metal one layer thicker) or a wider sheet, the binding per atom of 12 clusters of four against free atoms moved by at most 0.09 eV (2%). Heaped less flat moved by at most 0.11 eV (10% of its mean size), but for one case whose new search missed the lowest heap, by 2.0 eV."], "members": [{"member": "4 atoms", "r²SCAN+rVV10": 1.67, "RPBE": 1.02, "PBEsol": 1.48}, {"member": "5 atoms", "r²SCAN+rVV10": 0.92, "RPBE": 0.67, "PBEsol": 0.98}, {"member": "6 atoms", "note": "Its own record lists doubts.", "r²SCAN+rVV10": 1.05, "RPBE": 0.66, "PBEsol": 1.09}], "agreement": {"margin": 0.05, "all methods": {"on_each_member's_sign": {"agree": 3, "disagree": 0}, "on_each_pair's_order": {"agree": 2, "disagree": 0, "too_close_to_tell": 1}}, "RPBE against r²SCAN+rVV10": {"on_each_member's_sign": {"agree": 3, "disagree": 0}, "on_each_pair's_order": {"agree": 2, "disagree": 0, "too_close_to_tell": 1}, "mean_difference": -0.43, "mean_absolute_difference_as_percent_of_the_mean_size": 35.4, "mean_absolute_difference_in_changes_between_members_as_percent_of_their_mean_size": 53.3}, "PBEsol against r²SCAN+rVV10": {"on_each_member's_sign": {"agree": 3, "disagree": 0}, "on_each_pair's_order": {"agree": 3, "disagree": 0}, "mean_difference": -0.03, "mean_absolute_difference_as_percent_of_the_mean_size": 8.0, "mean_absolute_difference_in_changes_between_members_as_percent_of_their_mean_size": 33.3}}}]}